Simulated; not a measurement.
{"material": "C2/m Sr₂Ru₃O₁₀(100) on Cm AlGa₃N₄(010) [wurtzite (11-20)]", "family": "metals on semiconductors and insulators", "design": {"substrate": "AlGa3N4", "film": "Sr2Ru3O10", "fit": 1}, "method": "One abrupt interface between two stoichiometric slabs in vacuum, at 0 K, with the film strained to the substrate. Indices are on the axes of each space group's standard setting. Each crystal was relaxed beforehand in r²SCAN+rVV10 in VASP. The learned potential PET-MAD ranked its faces and endings, and with D3 chose the arrangement, and but for magnetic metals and some other magnets set the film's thinning and inner displacements and each slab's far face, which DFT holds as they are. r²SCAN+rVV10 in our DFT code (PAW, 480 eV, dipole correction) relaxed up to 6 Å on each side of the interface, and the same atoms of each slab alone, for up to three pairs of endings. The values are those of the pair with the highest work of separation less the cost of its two cuts, which is the potential's less what the bare slabs gain in DFT. Band edges are those of the unstrained bulk crystals in HSE06, plus any spin–orbit shift from r²SCAN in VASP, lined up by the atoms' potentials in each slab's middle, and followed to the interface along any field there.", "check_against_measurements": {"summary": "The barriers were compared with published measurements on 249 pairs, whatever face was measured and with a pair's two barriers related by its measured gap, and were 0.45 eV off for electrons and 0.53 for holes (root mean square), with the largest misses on wide gaps. Their differences between two substrates under one metal beat predicting none, though for electrons only narrowly without the gaps of over 5 eV, but those between two metals on one substrate didn't: they were 0.44 eV off against 0.38, though 70% of those measured at 0.2 eV or more had the right sign. The works were compared with those of 62 pairs, mostly from liquid drops on ceramics or glass and then raised by 28% (the median by which the solid metals' calculated surface energies exceed their liquids' measured surface tensions), and were 0.76 J/m² too high on average, most of all on nitrides, SiC and diamond, and their differences were worse than predicting none (1.04 against 0.54 J/m²). The dipole is unchecked. Where two metals' barriers were calculated to differ by 0.65 eV or more, the measured difference was typically a third of that, so a ranking of metals is the calculation's, and may not hold in real contacts. The 25 electron barriers that were calculated at 0.6 eV or less, with 1.5 eV or more for holes, were 0.5 eV too low on average. About a fifth of the library was added after this comparison: most of its magnets, ordered alloys and semimetals, every crystal of over 24 atoms, and those with Pr, Nd or a noble gas. Eleven electron barriers with those metals, seven of them Cr's, were then 0.77 eV off, or 0.43 without Cr on BN, which was 2.2 eV too low. Three more were stopped unfinished.", "properties": {"electron barrier": {"bar": "missed, with an error in a change of substrate of 0.63 eV, against a bar of 0.40 and 1.31 for predicting no change", "least_change_taken_as_resolved": "0.65 eV"}, "hole barrier": {"bar": "missed, with an error in a change of substrate of 0.80 eV, against a bar of 0.40 and 1.71 for predicting no change", "least_change_taken_as_resolved": "0.8 eV"}}, "failed": {"a barrier's change between two metals on one substrate": "an error of 0.44 eV, against a bar of 0.40 and 0.38 for predicting no change", "work of separation": "an error in a change of 1.04 J/m², against a bar of 0.45 and 0.54 for predicting no change"}}, "known_limit": "Against measurements of liquid metals on crystals with a gap, this method's works of separation did worse than predicting no change. They are those of ideal, clean faces, and can be many times the measured ones, above all on diamond, SiC and nitrides. Our DFT code often warns that a k-mesh, which is shifted off Γ, lacks the crystal's symmetry. For 107 bulk crystals with that warning, the HSE06 gaps were within 0.1 eV of VASP's. Its effect on the slabs is untested.", "warnings": ["AlGa₃N₄ is a small ordered cell, which stands for a crystal whose mixed atoms are usually disordered. Its gap and band edges may differ from a random one's by a few tenths of an eV.", "Nothing tests how far the two crystals would react in time, or whether this interface could be grown. Other faces, endings or oxygen contents can give very different values."], "substrate": {"formula": "AlGa3N4", "space_group": "Cm", "lattice_lengths_A": [11.642, 3.161, 5.475], "face": "(010)", "cells_in_the_ending": 1, "outer_planes_before_relaxing": "AlGa₃N₄, AlGa₃N₄ at 1.6 Å", "on_the_relaxed_bare_face": "each element's outermost atom lies at a depth of 0.0 Å for N, 0.2 Å for Ga and 0.3 Å for Al", "hse06_gap_eV": 3.73, "r2scan_rvv10_gap_without_spin_orbit_coupling_eV": 2.87, "spin_orbit_coupling_included": true, "bare_ionisation_energy_eV": 6.68, "bare_electron_affinity_eV": 2.95}, "film": {"formula": "Sr2Ru3O10", "space_group": "C2/m", "lattice_lengths_A": [11.014, 5.528, 6.541], "face": "(100)", "cells_in_the_ending": 1, "outer_planes_before_relaxing": "SrO, O₂ at 0.5 Å, Ru₃O₄ at 1.9 Å", "on_the_relaxed_bare_face": "each element's outermost atom lies at a depth of 0.0 Å for O, 0.1 Å for Sr and 1.6 Å for Ru", "note": "The lattice lengths are the unstrained crystal's, and the bare levels the strained film's.", "bare_work_function_eV": 4.17}, "fit": "3 cells of Sr₂Ru₃O₁₀(100) on 2 of AlGa₃N₄(010), with [010] along [001], in 112.5 Å² and 327 atoms; the film is strained by +4.7% and −1.0% in the plane and −0.9% along its normal", "values": {"electron_barrier_eV": 2.72, "hole_barrier_eV": 1.01, "work_of_separation_J_per_m2": 0.93, "shortest_distance_across_A": 1.78, "interface_dipole_eV": -1.5}, "standard_errors": {}, "definitions": {"electron_barrier_eV": "The substrate's conduction edge less the Fermi level.", "hole_barrier_eV": "The Fermi level less the substrate's valence edge.", "work_of_separation_J_per_m2": "The energy to part the interface into two relaxed slabs, with the film still strained.", "shortest_distance_across_A": "The shortest distance between an atom of the substrate and one of the film.", "interface_dipole_eV": "How far joining raises the film's levels against the substrate's, from where a common vacuum level puts them."}, "search": ["the learned potential PET-MAD, with D3's dispersion, relaxed 32 placings, and has a work of separation of 1.00 J/m² for this one", "AlGa₃N₄ ends, before relaxing and in one cell of its face, in AlGa₃N₄, AlGa₃N₄ at 1.6 Å", "Sr₂Ru₃O₁₀ ends, before relaxing and in one cell of its face, in SrO, O₂ at 0.5 Å, Ru₃O₄ at 1.9 Å", "AlGa₃N₄'s indices are on its ordered cell's axes, and its (010) is the (11-20) face of its parent wurtzite"], "other_endings": [], "bonding": "shortest distance across 1.78 Å (O–Al, the film's atom first); contacts within 1.17 times their covalent radii and 0.7 Å of both atoms' shortest: O–Al 1.8 per nm² at 1.78–1.85 Å, O–Ga 1.8 per nm² at 1.94–2.08 Å, Sr–N 2.7 per nm² at 2.41–2.65 Å, Sr–Ga 0.9 per nm² at 3.02 Å", "structure": {"cell_A": [[5.475, 0.0, 0.0], [0.002, 20.548, 0.0], [0.0, 0.0, 48.0]], "symbols": "Ga Ga Ga Al N N N N Ga Ga Ga Al N N N N Ga Ga Ga Al N N N N Ga Ga Ga Al N N N N Ga Ga Ga Al N N N N Ga Ga Ga Al N N N N Ga Ga Ga Al N N N N Ga Ga Ga Al N N N N Ga Ga Ga Al N N N N Ga Ga Ga Al N N N N Ga Ga Ga Al N N N N Ga Ga Ga Al N N N N Ga Ga Ga Al N N N N Ga Ga Ga Al N N N N Ga Ga Ga Al N N N N Ga Ga Ga Al N N N N Ga Ga Ga Al N N N N Ga Ga Ga Al N N N N Ga Ga Ga Al N N N N Ga Ga Ga Al N N N N Ga Ga Ga Al N N N N Ga Ga Ga Al N N N N Ga Ga Ga Al N N N N Ga Ga Ga Al N N N N Sr O O O O O Ru Ru Ru O O O O O Sr Sr O O O O O Ru Ru Ru O O O O O Sr Sr O O O O O Ru Ru Ru O O O O O Sr Sr O O O O O Ru Ru Ru O O O O O Sr Sr O O O O O Ru Ru Ru O O O O O Sr Sr O O O O O Ru Ru Ru O O O O O Sr Sr O O O O O Ru Ru Ru O O O O O Sr Sr O O O O O Ru Ru Ru O O O O O Sr Sr O O O O O Ru Ru Ru O O O O O Sr", "substrate_atoms": 192, "positions_from_the_learned_potential_A": [[2.54, 5.03, 7.6], [1.08, 2.45, 7.62], [2.56, 20.45, 7.61], [1.09, 7.61, 7.64], [2.76, 3.22, 7.46], [0.88, 0.65, 7.35], [2.71, 8.36, 7.41], [0.9, 5.85, 7.4], [5.45, 10.28, 8.92], [3.67, 7.72, 8.93], [5.46, 5.15, 8.92], [3.66, 2.59, 8.95], [0.04, 8.32, 8.99], [3.65, 5.78, 8.96], [5.44, 3.2, 8.97], [3.65, 0.69, 8.96], [2.73, 5.14, 10.57], [0.92, 2.58, 10.58], [2.74, 0.01, 10.58], [0.92, 7.72, 10.58], [2.78, 3.17, 10.56], [0.9, 0.63, 10.54], [2.71, 8.34, 10.56], [0.91, 5.81, 10.55], [5.48, 10.27, 12.14], [3.65, 7.72, 12.14], [0.01, 5.16, 12.14], [3.65, 2.59, 12.14], [0.04, 8.31, 12.14], [3.65, 5.77, 12.14], [5.44, 3.21, 12.14], [3.66, 0.69, 12.14], [2.74, 5.14, 13.72], [0.91, 2.58, 13.72], [2.75, 0.02, 13.72], [0.92, 7.72, 13.72], [2.78, 3.17, 13.72], [0.91, 0.64, 13.72], [2.7, 8.34, 13.72], [0.92, 5.83, 13.72], [5.48, 10.27, 15.3], [3.65, 7.72, 15.3], [0.01, 5.16, 15.3], [3.65, 2.59, 15.3], [0.04, 8.31, 15.3], [3.65, 5.77, 15.3], [5.44, 3.21, 15.3], [3.66, 0.69, 15.3], [2.74, 5.14, 16.88], [0.91, 2.58, 16.88], [2.75, 0.02, 16.88], [0.92, 7.72, 16.88], [2.78, 3.17, 16.88], [0.91, 0.64, 16.88], [2.7, 8.34, 16.88], [0.92, 5.83, 16.88], [5.48, 10.27, 18.46], [3.65, 7.72, 18.46], [0.01, 5.16, 18.46], [3.65, 2.59, 18.46], [0.04, 8.31, 18.46], [3.65, 5.77, 18.46], [5.44, 3.21, 18.46], [3.66, 0.69, 18.46], [2.74, 5.13, 20.04], [0.92, 2.57, 20.04], [2.76, 0.03, 20.07], [0.92, 7.72, 20.04], [2.79, 3.17, 20.04], [0.92, 0.63, 20.06], [2.7, 8.34, 20.06], [0.93, 5.82, 20.02], [5.43, 10.26, 21.51], [3.64, 7.72, 21.67], [0.0, 5.16, 21.58], [3.67, 2.58, 21.65], [0.03, 8.32, 21.6], [3.64, 5.78, 21.6], [5.46, 3.2, 21.6], [3.68, 0.68, 21.65], [2.7, 5.14, 23.2], [0.95, 2.56, 23.21], [2.81, 0.03, 23.31], [0.9, 7.78, 23.24], [2.78, 3.2, 23.21], [0.97, 0.63, 23.32], [2.69, 8.36, 23.3], [0.93, 5.89, 23.15], [5.1, 10.29, 24.34], [3.75, 7.65, 24.87], [5.3, 5.11, 24.46], [3.73, 2.64, 24.81], [5.44, 8.5, 24.69], [3.65, 5.82, 24.68], [5.46, 3.3, 24.64], [3.83, 0.8, 24.71], [2.54, 15.3, 7.6], [1.08, 12.72, 7.62], [2.56, 10.17, 7.61], [1.09, 17.89, 7.64], [2.76, 13.49, 7.46], [0.88, 10.92, 7.35], [2.71, 18.64, 7.41], [0.9, 16.13, 7.4], [5.45, 0.0, 8.92], [3.67, 17.99, 8.93], [5.46, 15.43, 8.92], [3.67, 12.86, 8.95], [0.04, 18.6, 8.99], [3.65, 16.06, 8.96], [5.44, 13.48, 8.97], [3.65, 10.96, 8.96], [2.73, 15.41, 10.57], [0.92, 12.86, 10.58], [2.74, 10.29, 10.58], [0.92, 17.99, 10.58], [2.78, 13.45, 10.56], [0.9, 10.91, 10.54], [2.71, 18.61, 10.56], [0.91, 16.09, 10.55], [5.48, 20.55, 12.14], [3.65, 17.99, 12.14], [0.01, 15.43, 12.14], [3.65, 12.86, 12.14], [0.04, 18.59, 12.14], [3.65, 16.05, 12.14], [5.44, 13.48, 12.14], [3.66, 10.96, 12.14], [2.74, 15.41, 13.72], [0.92, 12.86, 13.72], [2.75, 10.29, 13.72], [0.92, 18.0, 13.72], [2.78, 13.45, 13.72], [0.91, 10.91, 13.72], [2.7, 18.62, 13.72], [0.92, 16.1, 13.72], [5.48, 20.55, 15.3], [3.65, 17.99, 15.3], [0.01, 15.43, 15.3], [3.65, 12.86, 15.3], [0.04, 18.59, 15.3], [3.65, 16.05, 15.3], [5.44, 13.48, 15.3], [3.66, 10.96, 15.3], [2.74, 15.41, 16.88], [0.92, 12.86, 16.88], [2.75, 10.29, 16.88], [0.92, 18.0, 16.88], [2.78, 13.45, 16.88], [0.91, 10.91, 16.88], [2.7, 18.62, 16.88], [0.92, 16.1, 16.88], [5.48, 20.55, 18.46], [3.65, 17.99, 18.46], [0.01, 15.43, 18.46], [3.65, 12.86, 18.46], [0.04, 18.59, 18.46], [3.65, 16.05, 18.46], [5.44, 13.48, 18.46], [3.66, 10.96, 18.46], [2.74, 15.41, 20.03], [0.92, 12.87, 20.02], [2.74, 10.29, 20.03], [0.93, 18.02, 20.04], [2.78, 13.45, 20.04], [0.92, 10.92, 20.0], [2.72, 18.62, 20.04], [0.93, 16.11, 20.01], [0.03, 0.01, 21.7], [3.67, 18.02, 21.63], [0.0, 15.45, 21.56], [3.65, 12.86, 21.63], [0.06, 18.59, 21.6], [3.65, 16.06, 21.58], [5.44, 13.5, 21.56], [3.62, 10.95, 21.61], [2.72, 15.39, 23.16], [0.93, 12.85, 23.13], [2.64, 10.3, 23.21], [0.93, 18.03, 23.2], [2.76, 13.46, 23.2], [0.86, 10.93, 23.08], [2.72, 18.63, 23.23], [0.95, 16.11, 23.16], [0.02, 20.47, 24.94], [3.77, 17.9, 24.69], [5.34, 15.21, 24.45], [3.65, 12.9, 24.84], [0.03, 18.61, 24.68], [3.72, 16.03, 24.61], [5.4, 13.41, 24.59], [3.5, 11.08, 24.71], [0.75, 15.12, 40.51], [3.49, 14.97, 40.65], [3.49, 10.88, 40.42], [0.75, 10.89, 40.22], [2.15, 13.12, 39.16], [4.84, 13.12, 39.15], [3.49, 14.45, 38.94], [4.72, 11.02, 38.98], [2.26, 11.02, 38.98], [4.88, 15.94, 38.68], [2.11, 15.95, 38.69], [0.75, 11.31, 37.83], [3.49, 11.22, 37.5], [3.49, 14.44, 37.14], [0.75, 13.88, 37.09], [3.5, 16.47, 35.54], [0.76, 15.89, 35.53], [0.76, 12.39, 35.16], [3.5, 12.3, 34.89], [4.89, 14.43, 33.75], [2.1, 14.43, 33.75], [0.76, 15.86, 33.69], [2.0, 12.43, 33.69], [4.99, 12.43, 33.69], [2.09, 17.27, 33.62], [4.9, 17.28, 33.63], [3.5, 12.55, 32.49], [0.76, 12.47, 32.21], [0.76, 15.81, 31.85], [3.5, 15.24, 31.83], [0.72, 11.0, 30.29], [3.52, 10.41, 30.28], [3.42, 13.8, 29.56], [0.66, 13.65, 29.33], [2.09, 15.71, 28.09], [4.69, 15.73, 27.95], [3.39, 17.1, 28.3], [4.66, 13.74, 28.09], [2.17, 13.71, 28.11], [4.81, 11.66, 28.18], [2.12, 11.63, 28.24], [0.68, 13.76, 26.95], [3.38, 13.54, 26.54], [3.19, 17.62, 26.49], [0.72, 17.47, 26.78], [0.75, 8.27, 40.51], [3.49, 8.12, 40.65], [3.49, 4.03, 40.42], [0.75, 4.04, 40.22], [2.15, 6.27, 39.16], [4.84, 6.27, 39.15], [3.49, 7.6, 38.94], [4.72, 4.17, 38.98], [2.26, 4.17, 38.98], [4.87, 9.09, 38.68], [2.11, 9.1, 38.69], [0.75, 4.46, 37.83], [3.49, 4.38, 37.5], [3.49, 7.59, 37.14], [0.75, 7.03, 37.09], [3.5, 9.62, 35.54], [0.76, 9.04, 35.53], [0.76, 5.55, 35.16], [3.5, 5.45, 34.89], [4.89, 7.59, 33.75], [2.1, 7.59, 33.75], [0.76, 9.01, 33.69], [2.0, 5.58, 33.69], [4.99, 5.59, 33.69], [2.09, 10.43, 33.62], [4.9, 10.43, 33.63], [3.5, 5.7, 32.49], [0.76, 5.62, 32.21], [0.75, 8.96, 31.85], [3.5, 8.39, 31.83], [0.69, 4.15, 30.32], [3.57, 3.49, 30.22], [3.51, 6.62, 29.88], [0.74, 6.59, 29.59], [2.14, 8.78, 28.84], [4.87, 8.8, 28.78], [3.49, 10.31, 28.48], [4.72, 6.87, 28.41], [2.25, 6.86, 28.43], [4.77, 4.79, 28.14], [2.15, 4.82, 28.27], [0.76, 6.95, 27.2], [3.47, 7.2, 26.94], [3.45, 9.7, 26.82], [0.84, 9.52, 26.97], [0.75, 1.42, 40.51], [3.49, 1.27, 40.65], [3.49, 17.73, 40.42], [0.75, 17.74, 40.22], [2.15, 19.97, 39.16], [4.84, 19.97, 39.15], [3.49, 0.75, 38.94], [4.72, 17.87, 38.98], [2.26, 17.87, 38.98], [4.87, 2.24, 38.68], [2.11, 2.25, 38.69], [0.75, 18.16, 37.83], [3.49, 18.07, 37.5], [3.49, 0.74, 37.14], [0.75, 0.18, 37.09], [3.5, 2.77, 35.54], [0.76, 2.19, 35.53], [0.76, 19.24, 35.16], [3.5, 19.15, 34.89], [4.89, 0.74, 33.75], [2.1, 0.74, 33.75], [0.76, 2.16, 33.69], [2.0, 19.28, 33.69], [4.99, 19.28, 33.69], [2.09, 3.58, 33.62], [4.9, 3.58, 33.63], [3.5, 19.4, 32.49], [0.76, 19.32, 32.21], [0.75, 2.11, 31.85], [3.5, 1.54, 31.83], [0.56, 17.89, 30.37], [3.5, 17.0, 30.11], [3.38, 0.03, 29.81], [0.6, 20.49, 29.46], [2.08, 1.98, 28.53], [4.67, 1.93, 28.29], [3.44, 3.41, 28.41], [4.57, 0.01, 28.26], [2.13, 0.03, 28.34], [4.72, 18.57, 28.36], [2.02, 18.56, 28.53], [0.58, 0.1, 26.88], [3.29, 20.37, 26.86], [3.2, 3.17, 26.41], [0.78, 3.14, 26.9]], "relaxed_positions_A": [[2.54, 5.03, 7.6], [1.08, 2.45, 7.62], [2.56, 20.45, 7.61], [1.09, 7.61, 7.64], [2.76, 3.22, 7.46], [0.88, 0.65, 7.35], [2.71, 8.36, 7.41], [0.9, 5.85, 7.4], [5.45, 10.28, 8.92], [3.67, 7.72, 8.93], [5.46, 5.15, 8.92], [3.66, 2.59, 8.95], [0.04, 8.32, 8.99], [3.65, 5.78, 8.96], [5.44, 3.2, 8.97], [3.65, 0.69, 8.96], [2.73, 5.14, 10.57], [0.92, 2.58, 10.58], [2.74, 0.01, 10.58], [0.92, 7.72, 10.58], [2.78, 3.17, 10.56], [0.9, 0.63, 10.54], [2.71, 8.34, 10.56], [0.91, 5.81, 10.55], [5.48, 10.27, 12.14], [3.65, 7.72, 12.14], [0.01, 5.16, 12.14], [3.65, 2.59, 12.14], [0.04, 8.31, 12.14], [3.65, 5.77, 12.14], [5.44, 3.21, 12.14], [3.66, 0.69, 12.14], [2.74, 5.14, 13.72], [0.91, 2.58, 13.72], [2.75, 0.02, 13.72], [0.92, 7.72, 13.72], [2.78, 3.17, 13.72], [0.91, 0.64, 13.72], [2.7, 8.34, 13.72], [0.92, 5.83, 13.72], [5.48, 10.27, 15.3], [3.65, 7.72, 15.3], [0.01, 5.16, 15.3], [3.65, 2.59, 15.3], [0.04, 8.31, 15.3], [3.65, 5.77, 15.3], [5.44, 3.21, 15.3], [3.66, 0.69, 15.3], [2.74, 5.14, 16.88], [0.91, 2.58, 16.88], [2.75, 0.02, 16.88], [0.92, 7.72, 16.88], [2.78, 3.17, 16.88], [0.91, 0.64, 16.88], [2.7, 8.34, 16.88], [0.92, 5.83, 16.88], [5.48, 10.27, 18.46], [3.65, 7.72, 18.46], [0.01, 5.16, 18.46], [3.65, 2.59, 18.46], [0.04, 8.31, 18.46], [3.65, 5.77, 18.46], [5.44, 3.21, 18.46], [3.66, 0.69, 18.46], [2.74, 5.13, 20.04], [0.92, 2.57, 20.04], [2.76, 0.03, 20.06], [0.91, 7.72, 20.04], [2.79, 3.17, 20.05], [0.92, 0.63, 20.07], [2.7, 8.34, 20.06], [0.93, 5.82, 20.03], [5.43, 10.26, 21.51], [3.64, 7.71, 21.65], [0.0, 5.15, 21.58], [3.67, 2.59, 21.65], [0.03, 8.32, 21.6], [3.64, 5.77, 21.61], [5.46, 3.2, 21.61], [3.68, 0.68, 21.65], [2.71, 5.14, 23.22], [0.95, 2.56, 23.21], [2.8, 0.03, 23.3], [0.9, 7.78, 23.23], [2.78, 3.2, 23.23], [0.96, 0.63, 23.32], [2.69, 8.36, 23.28], [0.93, 5.89, 23.16], [5.11, 10.28, 24.33], [3.75, 7.65, 24.8], [5.3, 5.12, 24.48], [3.72, 2.65, 24.82], [5.44, 8.49, 24.7], [3.63, 5.81, 24.72], [5.46, 3.3, 24.65], [3.84, 0.8, 24.7], [2.54, 15.3, 7.6], [1.08, 12.72, 7.62], [2.56, 10.17, 7.61], [1.09, 17.89, 7.64], [2.76, 13.49, 7.46], [0.88, 10.92, 7.35], [2.71, 18.64, 7.41], [0.9, 16.13, 7.4], [5.45, 0.0, 8.92], [3.67, 17.99, 8.93], [5.46, 15.43, 8.92], [3.67, 12.86, 8.95], [0.04, 18.6, 8.99], [3.65, 16.06, 8.96], [5.44, 13.48, 8.97], [3.65, 10.96, 8.96], [2.73, 15.41, 10.57], [0.92, 12.86, 10.58], [2.74, 10.29, 10.58], [0.92, 17.99, 10.58], [2.78, 13.45, 10.56], [0.9, 10.91, 10.54], [2.71, 18.61, 10.56], [0.91, 16.09, 10.55], [5.48, 20.55, 12.14], [3.65, 17.99, 12.14], [0.01, 15.43, 12.14], [3.65, 12.86, 12.14], [0.04, 18.59, 12.14], [3.65, 16.05, 12.14], [5.44, 13.48, 12.14], [3.66, 10.96, 12.14], [2.74, 15.41, 13.72], [0.92, 12.86, 13.72], [2.75, 10.29, 13.72], [0.92, 18.0, 13.72], [2.78, 13.45, 13.72], [0.91, 10.91, 13.72], [2.7, 18.62, 13.72], [0.92, 16.1, 13.72], [5.48, 20.55, 15.3], [3.65, 17.99, 15.3], [0.01, 15.43, 15.3], [3.65, 12.86, 15.3], [0.04, 18.59, 15.3], [3.65, 16.05, 15.3], [5.44, 13.48, 15.3], [3.66, 10.96, 15.3], [2.74, 15.41, 16.88], [0.92, 12.86, 16.88], [2.75, 10.29, 16.88], [0.92, 18.0, 16.88], [2.78, 13.45, 16.88], [0.91, 10.91, 16.88], [2.7, 18.62, 16.88], [0.92, 16.1, 16.88], [5.48, 20.55, 18.46], [3.65, 17.99, 18.46], [0.01, 15.43, 18.46], [3.65, 12.86, 18.46], [0.04, 18.59, 18.46], [3.65, 16.05, 18.46], [5.44, 13.48, 18.46], [3.66, 10.96, 18.46], [2.74, 15.41, 20.03], [0.92, 12.86, 20.02], [2.74, 10.29, 20.03], [0.93, 18.02, 20.04], [2.78, 13.45, 20.04], [0.92, 10.92, 20.01], [2.72, 18.63, 20.05], [0.93, 16.11, 20.02], [0.03, 0.01, 21.69], [3.66, 18.01, 21.63], [0.0, 15.44, 21.56], [3.65, 12.86, 21.64], [0.05, 18.59, 21.61], [3.65, 16.06, 21.59], [5.44, 13.5, 21.56], [3.63, 10.95, 21.61], [2.72, 15.38, 23.17], [0.93, 12.85, 23.14], [2.65, 10.3, 23.21], [0.93, 18.02, 23.21], [2.75, 13.45, 23.21], [0.87, 10.93, 23.09], [2.71, 18.63, 23.25], [0.95, 16.11, 23.17], [0.01, 20.45, 24.92], [3.76, 17.88, 24.69], [5.34, 15.2, 24.44], [3.65, 12.89, 24.86], [0.03, 18.59, 24.71], [3.72, 16.01, 24.65], [5.4, 13.4, 24.6], [3.51, 11.06, 24.74], [0.69, 15.05, 40.49], [3.43, 14.9, 40.63], [3.43, 10.81, 40.41], [0.69, 10.82, 40.21], [2.08, 13.05, 39.14], [4.77, 13.05, 39.14], [3.43, 14.37, 38.93], [4.66, 10.95, 38.97], [2.2, 10.95, 38.97], [4.81, 15.87, 38.67], [2.05, 15.87, 38.68], [0.69, 11.23, 37.82], [3.43, 11.15, 37.49], [3.43, 14.37, 37.13], [0.69, 13.8, 37.08], [3.43, 16.39, 35.52], [0.7, 15.82, 35.51], [0.7, 12.32, 35.15], [3.43, 12.23, 34.87], [4.83, 14.36, 33.74], [2.03, 14.36, 33.73], [0.69, 15.79, 33.67], [1.94, 12.36, 33.67], [4.92, 12.36, 33.67], [2.03, 17.2, 33.61], [4.84, 17.21, 33.61], [3.43, 12.48, 32.47], [0.69, 12.39, 32.2], [0.69, 15.74, 31.83], [3.43, 15.17, 31.82], [0.73, 10.88, 30.29], [3.42, 10.4, 30.33], [3.42, 13.75, 29.6], [0.66, 13.62, 29.39], [2.08, 15.67, 28.14], [4.68, 15.68, 27.98], [3.38, 17.04, 28.32], [4.66, 13.66, 28.14], [2.16, 13.64, 28.16], [4.81, 11.59, 28.23], [2.13, 11.61, 28.28], [0.68, 13.65, 27.02], [3.38, 13.49, 26.59], [3.18, 17.55, 26.51], [0.71, 17.38, 26.79], [0.69, 8.2, 40.49], [3.43, 8.05, 40.63], [3.43, 3.96, 40.41], [0.69, 3.97, 40.21], [2.08, 6.2, 39.14], [4.77, 6.2, 39.14], [3.43, 7.52, 38.93], [4.66, 4.1, 38.97], [2.2, 4.1, 38.97], [4.81, 9.02, 38.67], [2.05, 9.02, 38.68], [0.69, 4.38, 37.82], [3.43, 4.3, 37.49], [3.43, 7.52, 37.13], [0.69, 6.95, 37.08], [3.43, 9.54, 35.52], [0.7, 8.97, 35.51], [0.7, 5.47, 35.15], [3.43, 5.38, 34.87], [4.83, 7.51, 33.74], [2.03, 7.51, 33.73], [0.69, 8.94, 33.67], [1.94, 5.51, 33.67], [4.92, 5.51, 33.67], [2.03, 10.35, 33.61], [4.84, 10.36, 33.61], [3.43, 5.63, 32.47], [0.69, 5.54, 32.2], [0.69, 8.89, 31.83], [3.43, 8.32, 31.82], [0.69, 4.06, 30.3], [3.55, 3.42, 30.23], [3.47, 6.57, 29.91], [0.71, 6.57, 29.63], [2.13, 8.73, 28.88], [4.83, 8.79, 28.8], [3.48, 10.25, 28.52], [4.69, 6.81, 28.44], [2.22, 6.82, 28.46], [4.75, 4.76, 28.18], [2.12, 4.77, 28.3], [0.73, 6.94, 27.25], [3.44, 7.15, 27.0], [3.36, 9.69, 26.83], [0.81, 9.51, 27.0], [0.69, 1.35, 40.49], [3.43, 1.2, 40.63], [3.43, 17.66, 40.41], [0.69, 17.67, 40.21], [2.08, 19.9, 39.14], [4.77, 19.9, 39.14], [3.42, 0.67, 38.93], [4.66, 17.8, 38.97], [2.2, 17.8, 38.97], [4.81, 2.17, 38.67], [2.05, 2.17, 38.68], [0.69, 18.08, 37.82], [3.43, 18.0, 37.49], [3.43, 0.67, 37.13], [0.69, 0.1, 37.08], [3.43, 2.69, 35.52], [0.7, 2.12, 35.51], [0.7, 19.17, 35.15], [3.43, 19.08, 34.87], [4.83, 0.66, 33.74], [2.03, 0.66, 33.73], [0.69, 2.09, 33.67], [1.94, 19.21, 33.67], [4.93, 19.21, 33.67], [2.03, 3.5, 33.61], [4.84, 3.51, 33.61], [3.43, 19.33, 32.47], [0.69, 19.24, 32.2], [0.69, 2.04, 31.83], [3.43, 1.47, 31.82], [0.55, 17.77, 30.35], [3.5, 16.95, 30.13], [3.38, -0.01, 29.81], [0.6, 20.46, 29.45], [2.05, 1.95, 28.56], [4.66, 1.89, 28.3], [3.43, 3.36, 28.42], [4.58, -0.06, 28.26], [2.14, -0.03, 28.34], [4.7, 18.51, 28.37], [2.01, 18.5, 28.54], [0.59, 0.05, 26.9], [3.28, 20.33, 26.87], [3.21, 3.15, 26.45], [0.77, 3.12, 26.92]], "largest_force_eV_per_A": 0.055}, "run_times": ["structure search with the learned potential PET-MAD and D3 (327 atoms): 870 s on 16 vCPUs (AMD EPYC).", "r²SCAN+rVV10 potentials and edges of a bulk crystal in our DFT code (8 atoms): 8 s on 16 vCPUs (Intel Xeon).", "HSE06 band edges of a bulk crystal in our DFT code (8 atoms): 14 s on 16 vCPUs (Intel Xeon).", "r²SCAN+rVV10 relaxation of a slab in our DFT code (327 atoms): 1,913 s on 60 vCPUs (Intel Xeon).", "r²SCAN+rVV10 single point of a slab in our DFT code (327 atoms): 520 s on 60 vCPUs (Intel Xeon).", "r²SCAN+rVV10 relaxation of a slab in our DFT code, 2 runs (135 to 192 atoms): 256 to 815 s each on 16 vCPUs (AMD EPYC, Intel Xeon).", "r²SCAN+rVV10 single point of a slab in our DFT code, 2 runs (135 to 192 atoms): 245 to 248 s each on 16 vCPUs (Intel Xeon)."]}